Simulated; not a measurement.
{"material": "Pm-3m LaB₆(111) on Pnma LaYO₃(110)", "family": "metals on semiconductors and insulators", "design": {"substrate": "LaYO3", "film": "LaB6", "fit": 1}, "method": "One abrupt interface between two stoichiometric slabs in vacuum, at 0 K, with the film strained to the substrate. Indices are on the axes of each space group's standard setting. Each crystal was relaxed beforehand in r²SCAN+rVV10 in VASP. The learned potential PET-MAD ranked its faces and endings, and with D3 chose the arrangement, and but for magnetic metals and some other magnets set the film's thinning and inner displacements and each slab's far face, which DFT holds as they are. r²SCAN+rVV10 in our DFT code (PAW, 480 eV, dipole correction) relaxed up to 6 Å on each side of the interface, and the same atoms of each slab alone, for up to three pairs of endings. The values are those of the pair with the highest work of separation less the cost of its two cuts, which is the potential's less what the bare slabs gain in DFT. Band edges are those of the unstrained bulk crystals in HSE06, plus any spin–orbit shift from r²SCAN in VASP, lined up by the atoms' potentials in each slab's middle, and followed to the interface along any field there.", "check_against_measurements": {"summary": "The barriers were compared with published measurements on 249 pairs, whatever face was measured and with a pair's two barriers related by its measured gap, and were 0.45 eV off for electrons and 0.53 for holes (root mean square), with the largest misses on wide gaps. Their differences between two substrates under one metal beat predicting none, though for electrons only narrowly without the gaps of over 5 eV, but those between two metals on one substrate didn't: they were 0.44 eV off against 0.38, though 70% of those measured at 0.2 eV or more had the right sign. The works were compared with those of 62 pairs, mostly from liquid drops on ceramics or glass and then raised by 28% (the median by which the solid metals' calculated surface energies exceed their liquids' measured surface tensions), and were 0.76 J/m² too high on average, most of all on nitrides, SiC and diamond, and their differences were worse than predicting none (1.04 against 0.54 J/m²). The dipole is unchecked. Where two metals' barriers were calculated to differ by 0.65 eV or more, the measured difference was typically a third of that, so a ranking of metals is the calculation's, and may not hold in real contacts. The 25 electron barriers that were calculated at 0.6 eV or less, with 1.5 eV or more for holes, were 0.5 eV too low on average. About a fifth of the library was added after this comparison: most of its magnets, ordered alloys and semimetals, every crystal of over 24 atoms, and those with Pr, Nd or a noble gas. Eleven electron barriers with those metals, seven of them Cr's, were then 0.77 eV off, or 0.43 without Cr on BN, which was 2.2 eV too low. Three more were stopped unfinished.", "properties": {"electron barrier": {"bar": "missed, with an error in a change of substrate of 0.63 eV, against a bar of 0.40 and 1.31 for predicting no change", "least_change_taken_as_resolved": "0.65 eV"}, "hole barrier": {"bar": "missed, with an error in a change of substrate of 0.80 eV, against a bar of 0.40 and 1.71 for predicting no change", "least_change_taken_as_resolved": "0.8 eV"}}, "failed": {"a barrier's change between two metals on one substrate": "an error of 0.44 eV, against a bar of 0.40 and 0.38 for predicting no change", "work of separation": "an error in a change of 1.04 J/m², against a bar of 0.45 and 0.54 for predicting no change"}}, "known_limit": "Against measurements of liquid metals on crystals with a gap, this method's works of separation did worse than predicting no change. They are those of ideal, clean faces, and can be many times the measured ones, above all on diamond, SiC and nitrides.", "warnings": ["Nothing tests how far the two crystals would react in time, or whether this interface could be grown. Other faces, endings or oxygen contents can give very different values."], "caution": "Some of these results are doubtful; see the notes after them.", "substrate": {"formula": "LaYO3", "space_group": "Pnma", "lattice_lengths_A": [6.075, 8.487, 5.868], "face": "(110)", "cells_in_the_ending": 1, "outer_planes_before_relaxing": "La, O₂ at 0.4 Å, O at 0.9 Å, Y₂ at 1.5 Å (the cut goes through a plane of LaO₃, and leaves it partly filled, with O₂)", "on_the_relaxed_bare_face": "each element's outermost atom lies at a depth of 0.0 Å for La, 0.2 Å for O and 1.3 Å for Y", "hse06_gap_eV": 6.36, "r2scan_rvv10_gap_without_spin_orbit_coupling_eV": 4.99, "spin_orbit_coupling_included": true, "bare_ionisation_energy_eV": 5.28, "bare_electron_affinity_eV": -1.08}, "film": {"formula": "LaB6", "space_group": "Pm-3m", "lattice_lengths_A": [4.148, 4.148, 4.148], "face": "(111)", "cells_in_the_ending": 1, "outer_planes_before_relaxing": "B₃, La at 0.5 Å, B₃ at 1.0 Å, B₃ at 2.4 Å", "on_the_relaxed_bare_face": "each element's outermost atom lies at a depth of 0.0 Å for B and 0.4 Å for La", "note": "The lattice lengths are the unstrained crystal's, and the bare levels the strained film's.", "bare_work_function_eV": 3.81}, "fit": "2 cells of LaB₆(111) on 1 of LaYO₃(110), with [10-1] along [001], in 61.2 Å² and 150 atoms; the film is strained by +2.7% and +0.0% in the plane and −0.9% along its normal", "values": {"electron_barrier_eV": 2.75, "hole_barrier_eV": 3.61, "work_of_separation_J_per_m2": 1.64, "shortest_distance_across_A": 1.52, "interface_dipole_eV": 2.14}, "standard_errors": {}, "definitions": {"electron_barrier_eV": "The substrate's conduction edge less the Fermi level.", "hole_barrier_eV": "The Fermi level less the substrate's valence edge.", "work_of_separation_J_per_m2": "The energy to part the interface into two relaxed slabs, with the film still strained.", "shortest_distance_across_A": "The shortest distance between an atom of the substrate and one of the film.", "interface_dipole_eV": "How far joining raises the film's levels against the substrate's, from where a common vacuum level puts them."}, "search": ["the learned potential PET-MAD, with D3's dispersion, relaxed 32 placings, and has a work of separation of 1.65 J/m² for this one", "LaYO₃ ends, before relaxing and in one cell of its face, in La, O₂ at 0.4 Å, O at 0.9 Å, Y₂ at 1.5 Å (the cut goes through a plane of LaO₃, and leaves it partly filled, with O₂)", "LaB₆ ends, before relaxing and in one cell of its face, in B₃, La at 0.5 Å, B₃ at 1.0 Å, B₃ at 2.4 Å"], "other_endings": [], "bonding": "shortest distance across 1.52 Å (B–O, the film's atom first); contacts within 1.17 times their covalent radii and 0.7 Å of both atoms' shortest: B–O 1.6 per nm² at 1.52 Å, La–O 3.3 per nm² at 2.29–2.32 Å, B–Y 4.9 per nm² at 2.70–2.88 Å, B–La 6.5 per nm² at 2.75–3.11 Å", "structure": {"cell_A": [[5.868, 0.0, 0.0], [0.0, 10.437, 0.0], [0.0, 0.0, 44.8]], "symbols": "La O O O Y Y O O La O O La O O Y Y O O La O O La O O Y Y O O La O O La O O Y Y O O La O O La O O Y Y O O La O O La O O Y Y O O La O O La O O Y Y O O La O O La O O Y Y O O O La B B B La B B B B B B La B B B B B B La B B B B B B La B B B B B B La B B B B B B La B B B B B B La B B B B B B La B B B B B B La B B B B B B La B B B", "substrate_atoms": 80, "positions_from_the_learned_potential_A": [[0.0, 0.41, 6.69], [0.98, 8.81, 7.02], [3.73, 0.08, 7.1], [5.11, 2.58, 7.38], [3.12, 2.03, 8.07], [0.06, 7.21, 8.11], [1.22, 0.8, 8.62], [2.2, 3.8, 8.96], [2.73, 9.2, 8.85], [4.95, 5.61, 9.27], [1.75, 7.03, 9.33], [0.0, 3.44, 9.43], [5.05, 8.65, 9.44], [4.03, 1.31, 9.86], [5.86, 0.15, 10.49], [2.99, 5.4, 10.32], [1.8, 9.46, 11.04], [0.74, 2.08, 11.4], [0.1, 7.22, 11.45], [4.04, 3.84, 11.62], [1.2, 5.17, 11.75], [3.01, 1.76, 11.94], [3.7, 6.89, 11.96], [4.74, 10.0, 12.28], [2.93, 8.84, 12.9], [0.0, 3.62, 12.9], [1.13, 7.68, 13.51], [2.17, 0.34, 13.83], [2.84, 5.52, 13.88], [4.74, 2.06, 14.07], [1.81, 3.41, 14.19], [5.77, 10.39, 14.38], [5.1, 5.13, 14.43], [4.06, 8.23, 14.75], [0.0, 7.07, 15.36], [2.93, 1.85, 15.36], [1.81, 5.91, 15.98], [0.76, 9.01, 16.3], [0.09, 3.75, 16.35], [4.06, 0.29, 16.54], [1.13, 1.64, 16.66], [3.03, 8.62, 16.85], [3.7, 3.37, 16.9], [4.74, 6.47, 17.22], [2.93, 5.3, 17.83], [0.0, 0.08, 17.83], [1.13, 4.14, 18.45], [2.17, 7.24, 18.77], [2.84, 1.99, 18.82], [4.74, 8.96, 19.01], [1.81, 10.31, 19.13], [5.77, 6.85, 19.32], [5.1, 1.6, 19.37], [4.06, 4.7, 19.69], [0.0, 3.54, 20.3], [2.93, 8.75, 20.3], [1.72, 2.29, 20.95], [0.79, 5.44, 21.3], [0.11, 0.19, 21.31], [4.17, 7.22, 21.44], [1.17, 8.57, 21.67], [3.1, 5.18, 21.8], [3.68, 10.29, 21.79], [4.66, 2.99, 22.11], [2.94, 1.75, 22.67], [0.07, 6.95, 22.88], [1.17, 0.63, 23.5], [2.26, 3.51, 24.22], [2.89, 8.93, 23.73], [4.7, 5.35, 23.8], [2.08, 6.67, 23.86], [5.73, 3.21, 24.19], [5.08, 8.51, 24.23], [4.23, 1.08, 24.42], [0.03, 10.22, 25.26], [3.09, 5.33, 25.26], [2.16, 9.7, 25.89], [0.51, 1.77, 26.26], [4.44, 3.74, 26.09], [2.85, 1.84, 26.1], [1.54, 8.9, 38.1], [5.28, 5.09, 38.11], [3.16, 8.9, 38.1], [2.34, 5.84, 37.7], [0.28, 8.11, 37.4], [5.28, 6.6, 37.41], [4.42, 8.11, 37.4], [4.41, 7.08, 35.93], [5.28, 8.61, 35.91], [0.28, 7.08, 35.93], [2.35, 9.3, 35.36], [3.22, 6.35, 34.96], [2.34, 4.81, 34.96], [1.46, 6.35, 34.96], [1.46, 5.33, 33.52], [2.34, 6.84, 33.51], [3.23, 5.33, 33.52], [5.28, 7.57, 33.05], [0.29, 4.61, 32.55], [2.35, 8.26, 32.54], [4.4, 4.61, 32.56], [1.47, 8.77, 31.1], [5.27, 5.11, 31.1], [3.23, 8.78, 31.1], [2.36, 5.82, 30.64], [0.29, 8.06, 30.12], [5.28, 6.53, 30.13], [4.42, 8.06, 30.12], [4.42, 7.04, 28.64], [5.31, 8.57, 28.64], [0.27, 7.03, 28.64], [2.35, 9.1, 28.12], [3.15, 6.25, 27.93], [2.32, 4.81, 27.99], [1.52, 6.23, 27.9], [4.47, 3.68, 38.1], [2.34, 10.31, 38.11], [0.22, 3.68, 38.1], [5.27, 0.62, 37.7], [3.21, 2.89, 37.4], [2.34, 1.38, 37.41], [1.48, 2.89, 37.4], [1.47, 1.87, 35.93], [2.34, 3.39, 35.91], [3.21, 1.87, 35.93], [5.28, 4.08, 35.36], [0.29, 1.13, 34.96], [5.28, 10.03, 34.96], [4.4, 1.13, 34.96], [4.39, 0.11, 33.52], [5.28, 1.62, 33.51], [0.3, 0.12, 33.52], [2.34, 2.35, 33.05], [3.22, 9.8, 32.54], [5.28, 3.06, 32.56], [1.46, 9.79, 32.55], [4.38, 3.58, 31.15], [2.33, 10.31, 31.12], [0.27, 3.57, 31.12], [5.3, 0.56, 30.69], [3.19, 2.84, 30.23], [2.29, 1.3, 30.22], [1.44, 2.83, 30.18], [1.47, 1.79, 28.75], [2.35, 3.31, 28.73], [3.25, 1.79, 28.85], [5.28, 4.07, 28.21], [0.29, 1.22, 27.61], [5.3, 10.09, 27.94], [4.48, 0.99, 28.13]], "relaxed_positions_A": [[0.0, 0.41, 6.69], [0.98, 8.81, 7.02], [3.73, 0.08, 7.1], [5.11, 2.58, 7.38], [3.12, 2.03, 8.07], [0.06, 7.21, 8.11], [1.22, 0.8, 8.62], [2.2, 3.8, 8.96], [2.73, 9.2, 8.85], [4.95, 5.61, 9.27], [1.75, 7.03, 9.33], [0.0, 3.44, 9.43], [5.05, 8.65, 9.44], [4.03, 1.31, 9.86], [5.86, 0.15, 10.49], [2.99, 5.4, 10.32], [1.8, 9.46, 11.04], [0.74, 2.08, 11.4], [0.1, 7.22, 11.45], [4.04, 3.84, 11.62], [1.2, 5.17, 11.75], [3.01, 1.76, 11.94], [3.7, 6.89, 11.96], [4.74, 10.0, 12.28], [2.93, 8.84, 12.9], [0.0, 3.62, 12.9], [1.13, 7.68, 13.51], [2.17, 0.34, 13.83], [2.84, 5.52, 13.88], [4.74, 2.06, 14.07], [1.81, 3.41, 14.19], [5.77, 10.39, 14.38], [5.1, 5.13, 14.43], [4.06, 8.23, 14.75], [0.0, 7.07, 15.36], [2.93, 1.85, 15.36], [1.81, 5.91, 15.98], [0.76, 9.01, 16.3], [0.09, 3.75, 16.35], [4.06, 0.29, 16.54], [1.13, 1.64, 16.66], [3.03, 8.62, 16.85], [3.7, 3.37, 16.9], [4.74, 6.47, 17.22], [2.93, 5.3, 17.83], [0.0, 0.08, 17.83], [1.13, 4.14, 18.45], [2.17, 7.24, 18.77], [2.84, 1.99, 18.82], [4.74, 8.96, 19.01], [1.81, 10.31, 19.13], [5.77, 6.85, 19.32], [5.1, 1.6, 19.37], [4.06, 4.7, 19.69], [0.0, 3.54, 20.3], [2.93, 8.75, 20.3], [1.74, 2.33, 20.94], [0.8, 5.44, 21.28], [0.09, 0.19, 21.33], [4.17, 7.22, 21.42], [1.16, 8.57, 21.64], [3.09, 5.18, 21.81], [3.67, 10.3, 21.77], [4.69, 2.94, 22.11], [2.94, 1.76, 22.67], [0.07, 6.95, 22.88], [1.17, 0.65, 23.51], [2.27, 3.53, 24.17], [2.9, 8.94, 23.74], [4.71, 5.34, 23.79], [2.09, 6.68, 23.83], [5.73, 3.18, 24.21], [5.09, 8.52, 24.2], [4.22, 1.06, 24.41], [0.03, 10.21, 25.29], [3.11, 5.33, 25.25], [2.15, 9.69, 25.9], [0.49, 1.78, 26.27], [4.42, 3.74, 26.1], [2.83, 1.83, 26.09], [1.53, 8.9, 38.1], [5.27, 5.09, 38.11], [3.15, 8.91, 38.1], [2.34, 5.84, 37.71], [0.27, 8.11, 37.4], [5.27, 6.6, 37.41], [4.41, 8.11, 37.41], [4.4, 7.09, 35.93], [5.27, 8.61, 35.92], [0.28, 7.09, 35.93], [2.34, 9.31, 35.36], [3.22, 6.36, 34.97], [2.34, 4.81, 34.96], [1.46, 6.35, 34.97], [1.45, 5.34, 33.52], [2.34, 6.85, 33.51], [3.23, 5.34, 33.52], [5.27, 7.57, 33.06], [0.29, 4.61, 32.57], [2.34, 8.25, 32.57], [4.4, 4.61, 32.57], [1.46, 8.76, 31.12], [5.27, 5.11, 31.11], [3.23, 8.77, 31.12], [2.34, 5.8, 30.67], [0.3, 8.05, 30.13], [5.28, 6.51, 30.14], [4.4, 8.06, 30.14], [4.39, 7.03, 28.69], [5.29, 8.57, 28.67], [0.27, 7.02, 28.67], [2.36, 9.16, 28.15], [3.13, 6.26, 27.92], [2.31, 4.81, 27.97], [1.51, 6.24, 27.89], [4.47, 3.68, 38.1], [2.34, 10.31, 38.11], [0.22, 3.69, 38.1], [5.27, 0.62, 37.71], [3.21, 2.9, 37.4], [2.34, 1.38, 37.41], [1.48, 2.9, 37.41], [1.47, 1.87, 35.93], [2.34, 3.39, 35.92], [3.21, 1.87, 35.93], [5.28, 4.09, 35.36], [0.29, 1.14, 34.97], [5.27, 10.03, 34.96], [4.39, 1.14, 34.97], [4.39, 0.12, 33.52], [5.27, 1.63, 33.51], [0.29, 0.12, 33.52], [2.34, 2.36, 33.06], [3.22, 9.8, 32.56], [5.27, 3.05, 32.58], [1.45, 9.8, 32.56], [4.38, 3.57, 31.16], [2.33, 10.31, 31.13], [0.28, 3.57, 31.14], [5.26, 0.56, 30.69], [3.2, 2.84, 30.24], [2.29, 1.29, 30.24], [1.44, 2.84, 30.2], [1.48, 1.78, 28.76], [2.34, 3.34, 28.77], [3.25, 1.78, 28.87], [5.28, 4.02, 28.21], [0.3, 1.18, 27.65], [5.31, 10.08, 27.92], [4.47, 0.98, 28.13]], "largest_force_eV_per_A": 0.02}, "notes_on_the_results": {"warnings": ["LaYO₃'s bare levels, and so the dipole, are those of its partly filled plane, and may be far from a real surface's. So may the line-up, where the crystals hardly bond."]}, "run_times": ["structure search with the learned potential PET-MAD and D3 (150 atoms): 267 s on 16 vCPUs (Intel Xeon).", "r²SCAN+rVV10 potentials and edges of a bulk crystal in our DFT code (20 atoms): 8 s on 16 vCPUs (AMD EPYC).", "HSE06 band edges of a bulk crystal in our DFT code (20 atoms): 29 s on 60 vCPUs (AMD EPYC).", "r²SCAN+rVV10 relaxation of a slab in our DFT code, 3 runs (70 to 150 atoms): 78 to 971 s each on 16 vCPUs (Intel Xeon).", "r²SCAN+rVV10 single point of a slab in our DFT code, 3 runs (70 to 150 atoms): 67 to 345 s each on 16 vCPUs (Intel Xeon)."]}